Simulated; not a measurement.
{"reaction": "Co(acac)2 + SiH2Cl2 → Co(acac)Cl + SiH2ClOC(CH3)(CHC(CH3)(O))", "what": "Exchange of ligands in the gas: acac on Co changes places with Cl on the Si of SiH2Cl2.", "abbreviations": {"acac": "acetylacetonate, C5H7O2"}, "about": "One reaction of two uncharged molecules in the gas. The first is a precursor for atomic layer or chemical vapour deposition, a fragment of one or the product of its earlier exchanges, and the other a co-reactant, etchant, by-product or radical that it may meet. Such reactions run where doses overlap, and are only analogues of those on a surface. The reaction was listed by rule, so the same pair may react faster in another way, and its molecules may never have been made. Each is taken as a monomer, though some, such as BH3 and many of Al's, dimerise. Formulas show which atoms are joined, and no multiple bonds.", "method": {"program": "PySCF 2.15.1, in Gaussian basis sets with density fitting. Elements beyond Kr have scalar-relativistic core potentials, and lighter ones no relativity.", "search": "The learned potential OrbMol-v2 searched each molecule's shapes, conformers and spins. It sought the path from random guesses with the bonds half made, and by drawing the free molecules together, and followed each saddle down on both sides. Isomers of one complex are taken to interconvert freely.", "structures": "The lowest few forms of each molecule and the lowest path's saddles were relaxed in ωB97X-D3(BJ), in def2-TZVP with def2-SVP on C and H. So were that path's intermediates, and the reactants' complex and the deepest one where the potential binds them by over 34 kJ/mol, in one whole spin. That functional also gave the harmonic vibrations (by finite differences), the dipoles, the Mayer bond orders and the Hirshfeld charges, whose free atoms are spherical, spin-restricted Hartree–Fock ones.", "energies": "Single points on those structures in def2-TZVPD, with no counterpoise correction. ωB97M-V is the main method, and each molecule has the spin that is lowest in it. Open shells are unrestricted, and so is a singlet saddle, pair's complex or molecule with a partly filled d shell, where ωB97X-D3(BJ) finds that lower. Those states were tested for stability only in that functional, from which the others start. The d⁰ molecules of Cr, Ru and Os were tested too, unless a doubt says otherwise, but are taken as open shells only where all four functionals prefer that by 8 kJ/mol or more, since exact exchange favours it. Other singlet molecules are restricted and untested. r²SCAN has no exact exchange, and usually puts barriers too low. Spin–orbit coupling is left out, but for the levels of free O, OH and halogen atoms, which are from separate first-order PBE0 runs in our DFT code.", "thermal_terms": "Ideal gases at 1 bar, of rigid rotors with unscaled harmonic vibrations, each in one conformer. The entropy of modes under about 100 cm⁻¹ is damped by Grimme's formula. All the methods share these terms.", "rates": "Transition-state theory from the free reactants over each saddle, with Eckart's tunnelling. That is in series with their meeting, as hard spheres 5 Å across, and with the products' parting, by detailed balance with such a meeting (or for a single product, with its falling apart at kT/h). They're forward rates, in the limit of high pressure, with any complex in a steady state. An error of 10 kJ/mol changes one eightfold at 300 °C. The shared entropies' error can be tenfold too, and isn't in the spread."}, "known_errors": ["Against measurements on small molecules, ωB97M-V missed three of our five marks. Its reaction enthalpies are off by 7 kJ/mol on average (8%) in 27 cases with no transition metal, which passed, and by 20 (24%) in 14 with one, which missed. Its 16 rates of abstraction are off threefold on average, which passed. Its 12 other rates are off twentyfold, and their changes between like cases by 106%, which missed. The worst are its only two of transition metals: Ti(NMe2)4 with NH3 is ten million times too slow, for no known reason, and Fe(CO)4 with H2, which changes spin, 20,000 times too fast. Its 20 activation energies are off by 7 kJ/mol (42%), which missed. In that order CCSD(T), which lacks that Ti case, is off by 6%, 16%, elevenfold, eightfold and 21%. Four more cases have no calculated rate. Nearly all the rates are of silanes and germanes, and none is of Mo, W, Ru, Rh or Ir, nor of an exchange between centres, a silylation, an addition to an oxo or a transfer of O.", "In 47 random cases with a rate, most of them small, a separate search from other random starts gave one over ten times higher in 1 (2%), by 300,000 times, and over ten times lower in 2.", "DFT refines only the potential's lowest saddle for a stage, unless that fails. "], "molecules": {"Co(acac)2": {"spin": "quartet", "reacting_bonds": ["Co–O 1.95 Å, order 0.48; summed over that group's 2 donor atoms, 0.97"], "charges_e": ["Co +0.43"], "dipole_D": 0.01, "symmetry_number": 4}, "SiH2Cl2": {"spin": "singlet", "reacting_bonds": ["Si–Cl 2.04 Å, order 1.18"], "charges_e": ["Si +0.35"], "dipole_D": 1.23, "symmetry_number": 2}, "Co(acac)Cl": {"spin": "quartet", "reacting_bonds": ["Co–Cl 2.14 Å, order 1.01"], "charges_e": ["Co +0.42"], "dipole_D": 6.41, "symmetry_number": 2}, "SiH2ClOC(CH3)(CHC(CH3)(O))": {"spin": "singlet", "reacting_bonds": ["Si–O 1.72 Å, order 0.87; summed over that group's 2 donor atoms, 1.38"], "charges_e": ["Si +0.35"], "dipole_D": 7.0, "symmetry_number": 1}}, "reaction_enthalpy_at_298_K_kJ_mol": {"ωB97M-V": 47.8, "PW6B95-D3(BJ)": 48.1, "PBE0-D3(BJ)": 51.9, "r²SCAN-D4": 51.5, "range": "4.1 kJ/mol, 8% of their mean size", "signs": "agree"}, "of_which_zero_point_kJ_mol": 2.4, "reaction_entropy_at_298_K_J_mol_K": 25.0, "ωB97M-V_reaction_free_energy_at_1_bar_kJ_mol": {"100 °C": 38.4, "200 °C": 35.8, "300 °C": 33.3, "400 °C": 30.7}, "paths": [{"whole_spin": "quartet", "tries": 208, "path": "The lowest found. A lower one may exist.", "stages": [{"saddle_between": "the reactants' complex and the products' complex, by descents on the potential, whose saddle is like this one", "imaginary_mode_cm-1": "69i", "enthalpy_over_the_free_reactants_at_298_K_kJ_mol": {"ωB97M-V": 19.5, "PW6B95-D3(BJ)": 17.6, "PBE0-D3(BJ)": 25.0, "r²SCAN-D4": 25.7, "range": "8.1 kJ/mol, 37% of their mean size", "signs": "agree"}, "of_which_zero_point_kJ_mol": 5.8, "entropy_at_298_K_J_mol_K": -186.6, "parting": ["Co–O 2.00 Å, order 0.41; summed over that group's 2 donor atoms, 0.55", "Si–Cl 2.37 Å, order 0.67"], "forming": ["Co–Cl 2.34 Å, order 0.53", "Si–O 1.80 Å, order 0.68"], "charge_on_the_first_reactants_atoms_e": 0.21, "spin_on_them": 2.93, "structure_Å": "Co 0.00 0.00 0.00; C -0.90 3.87 1.70; H 0.14 4.17 1.49; H -1.60 4.63 1.31; H -1.04 3.81 2.79; C -1.18 2.52 1.09; O -0.21 1.88 0.63; C -2.55 2.08 1.09; H -3.28 2.75 1.55; C -3.04 0.92 0.53; C -4.51 0.63 0.54; H -4.86 0.38 -0.47; H -5.08 1.49 0.92; H -4.71 -0.25 1.18; O -2.24 0.07 -0.08; C 3.96 -1.41 0.37; H 4.44 -0.49 0.74; H 4.16 -1.48 -0.71; H 4.39 -2.28 0.88; C 2.47 -1.29 0.58; O 1.93 -0.27 0.04; C 1.79 -2.29 1.32; H 2.40 -3.11 1.70; C 0.42 -2.30 1.63; C -0.14 -3.44 2.44; H -0.69 -3.04 3.30; H 0.63 -4.14 2.79; H -0.87 -3.98 1.81; O -0.43 -1.42 1.28; Cl -1.86 -3.47 -0.97; Si -2.63 -1.52 -0.82; H -3.49 -1.88 0.33; H -3.51 -1.25 -1.97; Cl -0.73 -0.84 -2.06"}], "lowest_complexes_found": [{"what": "the products' complex", "enthalpy_over_the_free_reactants_at_298_K_kJ_mol": {"ωB97M-V": -52.7, "PW6B95-D3(BJ)": -52.0, "PBE0-D3(BJ)": -46.4, "r²SCAN-D4": -45.0, "range": "7.7 kJ/mol, 16% of their mean size", "signs": "agree"}, "entropy_at_298_K_J_mol_K": -168.4, "parting": ["Co–O 3.05 Å, order 0.00", "Si–Cl 3.59 Å, order 0.04"], "forming": ["Co–Cl 2.23 Å, order 0.74", "Si–O 1.72 Å, order 0.87; summed over that group's 2 donor atoms, 1.57"], "other_bonds_between_the_two": ["Co–Cl 2.36 Å, order 0.47"], "charge_on_the_first_reactants_atoms_e": 0.26, "spin_on_them": 2.85}]}], "rates": {"°C": [100, 200, 300, 400], "log10_rate_constant_cm3_per_molecule_and_s": {"ωB97M-V": [-18.9, -18.2, -17.7, -17.3], "PW6B95-D3(BJ)": [-18.7, -18.0, -17.5, -17.2], "PBE0-D3(BJ)": [-19.7, -18.8, -18.2, -17.8], "r²SCAN-D4": [-19.8, -18.9, -18.3, -17.8], "range": [1.1, 0.9, 0.8, 0.6]}, "ωB97M-V_log10_chance_per_collision": [-9.4, -8.7, -8.2, -7.9], "ωB97M-V_limited_at_300_°C_by": "a saddle", "ωB97M-V_tunnelling_factor_at_the_highest_saddle": [1.0, 1.0, 1.0, 1.0]}, "run_times": ["search over shapes, conformers and spins, with the learned potential OrbMol-v2 (29 atoms): 114 s on 16 vCPUs (Intel Xeon).", "ωB97X-D3(BJ) relaxations and vibrations, and single points in four functionals, in PySCF (29 atoms): 11,269 s on 16 vCPUs (Intel Xeon).", "search over shapes, conformers and spins, with the learned potential OrbMol-v2, 3 runs (5 to 18 atoms): 13 to 80 s each on 4 vCPUs (AMD EPYC, Intel Xeon).", "ωB97X-D3(BJ) relaxations and vibrations, and single points in four functionals, in PySCF (5 atoms): 66 s on 4 vCPUs (AMD EPYC).", "ωB97X-D3(BJ) relaxations and vibrations, and single points in four functionals, in PySCF, 2 runs (16 to 18 atoms): 779 to 5,466 s each on 8 vCPUs (AMD EPYC).", "search for a reaction's path, with the learned potential OrbMol-v2, 2 runs (34 atoms): 1,539 to 2,637 s each on 16 vCPUs (AMD EPYC, Intel Xeon).", "ωB97X-D3(BJ) saddle search and vibrations, and single points in four functionals, in PySCF (34 atoms): 25,799 s on 32 vCPUs (Intel Xeon).", "ωB97X-D3(BJ) relaxation of a complex, its vibrations, and single points in four functionals, in PySCF (34 atoms): 24,560 s on 32 vCPUs (Intel Xeon)."]}